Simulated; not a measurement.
{"series": "Defects on a site of Ga in In0.5Ga0.5As ordered in (001) planes, at the charge -2", "what_changes": "the guest", "about": "These values are gathered from the members' own records, and the series may have further members that aren't given here. A pair of members is compared in the methods that have both. The methods disagree on it if two put it in opposite orders, each by more than any stated margin, and it's otherwise too close to tell if one is within that margin. Signs are counted likewise. A percentage is null where the mean size is within the margin. Agreement between methods doesn't show that they're right.", "quantities": [{"quantity": "the relaxation volume with the Fermi level tied to the valence band's edge, in Å³", "methods_and_checks": ["Plane-wave PAW DFT, from supercells' stresses, with each method on its own lattice. Against measurements, and as a share of their mean size, HSE06 missed the volumes of 12 dopants in Si, Ge, GaAs and diamond by 20% on average, the pressure shifts of 16 levels in Si, Ge, GaAs and InP by 19%, and the traceless dipoles of 6 defects in Si and diamond by 26%, with every clear sign right. Most of those levels' shifts are largely the band's own. No other host was checked, and so no oxide or nitride."], "members": [{"member": "Ag on a site of Ga", "HSE06": 7.9, "DD-r²SCAN": 7.6, "r²SCAN": 7.2}, {"member": "Cu on a site of Ga", "HSE06": -3.8, "DD-r²SCAN": -4.5, "r²SCAN": -5.1}, {"member": "a vacancy of Ga", "HSE06": -11.9, "DD-r²SCAN": -12.0, "r²SCAN": -14.1}], "agreement": {"margin": 0.7, "all methods": {"on_each_member's_sign": {"agree": 3, "disagree": 0}, "on_each_pair's_order": {"agree": 3, "disagree": 0}}, "DD-r²SCAN against HSE06": {"on_each_member's_sign": {"agree": 3, "disagree": 0}, "on_each_pair's_order": {"agree": 3, "disagree": 0}, "mean_difference": -0.367, "mean_absolute_difference_as_percent_of_the_mean_size": 4.7, "mean_absolute_difference_in_changes_between_members_as_percent_of_their_mean_size": 3.0}, "r²SCAN against HSE06": {"on_each_member's_sign": {"agree": 3, "disagree": 0}, "on_each_pair's_order": {"agree": 3, "disagree": 0}, "mean_difference": -1.4, "mean_absolute_difference_as_percent_of_the_mean_size": 17.8, "mean_absolute_difference_in_changes_between_members_as_percent_of_their_mean_size": 7.6}}}]}